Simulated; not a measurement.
{"material": "amorphous Sr₄₈Si₄₇Ti₅ oxynitride with 27% N", "family": "silicate, aluminate and oxynitride glasses", "design": {"Al": 0, "Mg": 0, "Sr": 48, "La": 0, "Y": 0, "Sc": 0, "Ta": 0, "Ti": 5, "nitrogen": 27}, "nominal_atomic_percent": {"Sr": 20.52, "Si": 20.09, "Ti": 2.14, "O": 41.79, "N": 15.46}, "method": "One small cell of this glass, which a learned potential quenched from the melt. r²SCAN in the DFT code relaxed the atoms without spin, in a cell whose volume the potential had set, and HSE06 was run on the result. A gap lies between a cell's highest filled and lowest empty levels at Γ, so tail and defect states count. The formation energy is from the elements' crystals and O₂ and N₂ molecules, with no correction. The quench is many orders of magnitude faster than any real melt's, and the glass has no hydrogen or pores, so a deposited film may be denser or lighter. This composition may crystallise, unmix or lose nitrogen when it is really melted.", "check_against_measurements": "None of these values has been checked against measurements.", "atoms_in_the_cell": {"N": 12, "O": 34, "Si": 16, "Sr": 16, "Ti": 2}, "shows_crystalline_order": false, "formation_energy_ev_per_atom": -2.644, "r2scan_gap_ev": 3.091, "hse06_gap_ev": 4.072, "relaxation": {"converged": true, "steps": 13, "energy_change_ev": -0.19, "largest_force_left_ev_per_angstrom": 0.048}, "structure_from_the_learned_potential": {"cubic_cell_side_angstrom": 10.626, "positions_angstrom": {"N": [[6.051, 6.935, 0.79], [3.724, 6.846, 7.015], [9.933, 3.822, 9.961], [1.531, 8.534, 7.647], [6.107, 7.023, 8.54], [1.442, 2.63, 9.671], [3.831, 6.267, 9.827], [1.318, 5.551, 0.25], [7.667, 10.064, 8.487], [1.78, 8.337, 10.447], [0.916, 6.133, 6.43], [3.662, 10.337, 5.268]], "O": [[8.791, 10.193, 5.219], [2.316, 9.627, 2.901], [0.817, 10.292, 5.001], [3.334, 1.141, 0.481], [6.958, 4.666, 6.199], [9.833, 0.819, 3.132], [9.148, 7.845, 7.347], [2.261, 3.766, 5.764], [6.759, 8.643, 6.188], [7.033, 2.048, 8.688], [4.793, 1.28, 3.199], [5.01, 4.878, 4.452], [1.03, 3.11, 1.608], [2.316, 8.016, 4.992], [3.385, 6.922, 1.564], [1.167, 5.092, 3.826], [4.014, 8.867, 8.897], [4.567, 4.548, 1.282], [6.794, 9.219, 3.553], [6.368, 0.492, 5.288], [3.894, 2.082, 8.635], [8.273, 7.463, 9.87], [10.273, 1.955, 7.653], [9.04, 5.293, 1.406], [9.749, 0.99, 9.985], [7.368, 3.328, 4.004], [6.518, 0.435, 0.426], [7.885, 2.898, 0.933], [10.143, 4.002, 5.508], [7.343, 4.946, 9.948], [2.105, 0.131, 8.988], [4.514, 2.12, 5.835], [7.295, 6.081, 4.007], [9.973, 8.73, 3.315]], "Si": [[6.629, 4.677, 4.569], [1.009, 4.755, 5.442], [2.348, 9.623, 4.523], [4.748, 0.925, 4.778], [2.435, 6.78, 0.083], [4.629, 6.065, 0.779], [7.195, 9.698, 5.037], [2.322, 9.063, 9.011], [8.536, 4.242, 0.279], [10.411, 2.323, 9.222], [6.908, 6.57, 10.004], [2.763, 1.552, 9.663], [10.03, 10.142, 4.07], [2.113, 7.326, 6.596], [0.918, 3.924, 0.194], [4.414, 7.224, 8.51]], "Sr": [[7.258, 1.26, 2.671], [10.512, 6.618, 8.978], [5.003, 7.358, 4.852], [0.931, 0.506, 1.307], [5.542, 2.849, 10.54], [1.205, 7.205, 2.762], [4.464, 4.298, 6.888], [8.164, 2.595, 6.445], [8.996, 6.194, 5.738], [10.173, 10.053, 7.526], [4.488, 9.79, 1.449], [5.278, 0.234, 7.677], [9.781, 3.627, 3.088], [2.087, 1.614, 6.58], [3.29, 3.658, 3.175], [8.054, 7.458, 2.151]], "Ti": [[7.777, 0.78, 9.747], [7.567, 8.293, 8.062]]}}, "structure_relaxed_by_dft": {"cubic_cell_side_angstrom": 10.626, "positions_angstrom": {"N": [[6.073, 6.903, 0.776], [3.759, 6.88, 6.973], [9.933, 3.814, 9.946], [1.546, 8.562, 7.615], [6.123, 7.029, 8.539], [1.444, 2.588, 9.746], [3.848, 6.25, 9.795], [1.334, 5.518, 0.269], [7.695, 10.02, 8.569], [1.776, 8.276, 10.408], [0.979, 6.121, 6.479], [3.614, 10.387, 5.244]], "O": [[8.762, 10.181, 5.255], [2.253, 9.649, 2.889], [0.784, 10.264, 5.01], [3.37, 1.145, 0.487], [6.928, 4.769, 6.206], [9.78, 0.539, 3.027], [9.185, 7.881, 7.377], [2.204, 3.726, 5.643], [6.741, 8.661, 6.207], [7.003, 1.994, 8.703], [4.829, 1.274, 3.195], [5.027, 4.889, 4.426], [0.954, 3.112, 1.656], [2.313, 8.017, 4.958], [3.395, 6.886, 1.547], [1.071, 5.206, 3.841], [4.014, 8.87, 8.882], [4.578, 4.526, 1.271], [6.795, 9.218, 3.57], [6.336, 0.499, 5.299], [3.88, 2.034, 8.624], [8.3, 7.382, 9.85], [10.335, 1.96, 7.646], [8.994, 5.279, 1.382], [9.75, 0.999, 9.99], [7.391, 3.334, 4.067], [6.536, 0.439, 0.464], [7.898, 2.855, 0.89], [10.085, 4.121, 5.529], [7.313, 4.891, 9.934], [2.079, 0.11, 9.036], [4.504, 2.148, 5.821], [7.331, 6.067, 3.96], [9.919, 8.472, 3.595]], "Si": [[6.652, 4.704, 4.58], [0.979, 4.787, 5.448], [2.324, 9.626, 4.512], [4.733, 0.954, 4.772], [2.447, 6.735, 0.056], [4.649, 6.047, 0.769], [7.164, 9.714, 5.053], [2.329, 9.055, 9.0], [8.517, 4.22, 0.262], [10.438, 2.312, 9.219], [6.909, 6.525, 9.981], [2.767, 1.516, 9.672], [9.992, 9.999, 4.117], [2.14, 7.348, 6.582], [0.896, 3.909, 0.224], [4.442, 7.23, 8.485]], "Sr": [[7.28, 1.312, 2.692], [10.55, 6.545, 8.926], [5.053, 7.357, 4.848], [0.911, 0.588, 1.295], [5.522, 2.833, 10.552], [1.229, 7.246, 2.686], [4.443, 4.33, 6.852], [8.22, 2.796, 6.519], [9.131, 6.501, 5.527], [10.175, 10.073, 7.56], [4.513, 9.859, 1.487], [5.337, 0.211, 7.69], [9.734, 3.746, 3.111], [2.123, 1.61, 6.58], [3.25, 3.747, 3.173], [8.025, 7.437, 2.116]], "Ti": [[7.778, 0.79, 9.787], [7.598, 8.273, 8.091]]}}, "run_times": ["a learned potential's quench at 7 K/ps in LAMMPS, 4 melts to a run, 4 runs (400 to 402 atoms): 3,900 to 4,089 s each on 4 vCPUs (AMD EPYC, Intel Xeon).", "a learned potential's quench of 6 small cells in LAMMPS (80 atoms): 230 s on 4 vCPUs (Intel Xeon).", "r²SCAN relaxation, 6 runs (77 to 80 atoms): 29 to 173 s each on 16 vCPUs (AMD EPYC, Intel Xeon).", "r²SCAN single point, 6 runs (77 to 80 atoms): 6 to 10 s each on 16 vCPUs (AMD EPYC).", "HSE06 single point, 6 runs (77 to 80 atoms): 14 to 61 s each on 16 vCPUs (AMD EPYC, Intel Xeon)."]}